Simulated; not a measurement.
{"formula": "FrAs2S4", "space_group": "P-1", "property": "orbital make-up of the electronic states", "method": {"name": "r²SCAN+rVV10, with Löwdin's projections of the states", "program": "our DFT code", "known_error": "In our tests on 61 crystals, our DFT code and VASP agreed within 0.05 eV on a centre and 1 point on a share nine times in ten, but another choice of orbitals often changes a share by 10 to 60% of itself, and typically moves a centre by 0.1 eV, or by 0.3 for an early metal's d and 0.7 for a metal's p."}, "notes": ["Our DFT code projects the states on free atoms' orbitals, made orthogonal by Löwdin's method, and our own script averages over energy, so counts and shares are approximate.", "A shell's centre is the mean energy of the middle 80% of its filled states, over all its element's atoms, and its marks are the means around their 10% and 90% points. Its count includes its share of the bonds, so a formally empty shell has one too.", "Energies are from the valence-band top, and states are counted down to −17 eV. A shell may have gaps between its marks, so its centre is a mean and needn't be a level. Weight in a distant band can pull a mark far out, and the centre too.", "The shares of the highest filled and the lowest empty state are means over any states that are degenerate with them. Those within 0.3 eV can differ, since a flatter band nearby can outweigh that state.", "The rest of the states lies in shells that aren't named, such as most elements' outer s, or in no orbital, as between the atoms. Most metals' empty p shells aren't projected on, so their neighbours' counts and shares take in part of that weight.", "The values leave out spin–orbit coupling.", "The remaining notes are on the crystal's structure and ground state.", "Nearly all the compounds of Fr from which the hull is built are copies of like elements' compounds, so a missing competing phase is likelier than usual.", "The gap in r²SCAN+rVV10 is typically 20 to 30% too narrow, by our tests."], "structure": {"cell": {"a": 6.313, "b": 6.673, "c": 9.581, "alpha": 92.47, "beta": 98.6, "gamma": 104.35}, "sites": [["Fr", "2i", 0.1528, 0.3119, 0.4167], ["As", "2i", 0.1774, 0.3615, 0.9376], ["As", "2i", 0.4136, 0.8749, 0.1878], ["S", "2i", 0.0796, 0.7921, 0.2626], ["S", "2i", 0.1736, 0.6914, 0.9206], ["S", "2i", 0.4238, 0.9314, 0.5822], ["S", "2i", 0.4649, 0.4126, 0.7798]], "relaxed_in": "r²SCAN+rVV10", "starting_structure": "a guess, made by putting other elements into another crystal's structure, with its cell estimated from like compounds, by learned potentials and a fit to DFT's volumes"}, "values": {"filled_shells": {"As 4s": {"electrons_per_atom": 1.8, "centre_eV": -10.08, "lower_mark_eV": -14.8, "upper_mark_eV": -2.1}, "As 4p": {"electrons_per_atom": 2.7, "centre_eV": null, "lower_mark_eV": null, "upper_mark_eV": -1.4}, "S 3p": {"electrons_per_atom": 4.5, "centre_eV": -2.49, "lower_mark_eV": -6.5, "upper_mark_eV": -0.4}}, "shares_within_0.3_eV_of_the_valence_band_top_percent": {"S 3p": 86, "As 4p": 5, "As 4s": 5, "the rest": 4}, "shares_within_0.3_eV_of_the_conduction_band_bottom_percent": {"As 4p": 41, "S 3p": 39, "As 4s": 4, "the rest": 16}, "shares_of_the_highest_filled_state_percent": {"S 3p": 84, "As 4p": 7, "As 4s": 5, "the rest": 3}, "shares_of_the_lowest_empty_state_percent": {"As 4p": 45, "S 3p": 34, "As 4s": 4, "the rest": 17}}, "ground_state": {"method": "r²SCAN+rVV10", "program": "our DFT code", "energy_above_hull_meV_per_atom": 23, "magnetic_order": "none"}, "notes_on_the_results": {"notes": ["Part of As 4p lies far down, among the s bands, which pull its lower mark down to −12.0 eV, and can pull its centre too, which comes out at −4.39 eV, so neither is given as a value."]}, "run_times": {"this_property": ["Our DFT code, r²SCAN+rVV10 single point with density of states (14 atoms, 48 k-points, 486-point k-mesh for the density of states): 77 s on 16 vCPUs (Intel Xeon)."]}}